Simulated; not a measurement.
{"material": "Cm InGa₃N₄(010) [wurtzite (11-20)] on Ibam SiS₂(010)", "family": "junctions of semiconductors and insulators", "design": {"substrate": "SiS2", "film": "InGa3N4", "fit": 1}, "method": "One abrupt interface between two stoichiometric slabs in vacuum, at 0 K, with the film strained to the substrate. Indices are on the axes of each space group's standard setting. Each crystal was relaxed beforehand in r²SCAN+rVV10 in VASP. The learned potential PET-MAD ranked its faces and endings, and with D3 chose the arrangement, and but for magnetic metals and some other magnets set the film's thinning and inner displacements and each slab's far face, which DFT holds as they are. r²SCAN+rVV10 in our DFT code (PAW, 480 eV, dipole correction) relaxed up to 6 Å on each side of the interface, and the same atoms of each slab alone, for up to three pairs of endings. The values are those of the pair with the highest work of separation less the cost of its two cuts, which is the potential's less what the bare slabs gain in DFT. Band edges are those of the unstrained bulk crystals in HSE06, plus any spin–orbit shift from r²SCAN in VASP, lined up by the atoms' potentials in each slab's middle, and followed to the interface along any field there.", "check_against_measurements": {"summary": "The valence offsets were compared with published measurements on 103 pairs, whatever face was measured, and the conduction offsets on 40, many of them derived from measured gaps. They were 0.91 and 0.93 eV off (root mean square). Half of the valence offsets were within 0.38 eV, but 19 missed by over 1 eV, and the worst by 3.9 eV. Sorted afterwards, those with a face that is said to be made neutral by a partly filled plane, or with a warning of a field, did no better than predicting no change, and those with a gap of over 6 eV were about 1.2 eV off. The work and the dipole are unchecked. About a fifth of the library was added after this comparison: most of its magnets, ordered alloys and semimetals, every crystal of over 24 atoms, and those with Pr, Nd or a noble gas.", "properties": {"valence offset": {"bar": "missed, with a mean error in a change of 0.92 eV, against a bar of 0.35 and 1.76 for predicting no change", "least_change_taken_as_resolved": "0.95 eV"}, "conduction offset": {"bar": "missed, with a mean error in a change of 0.70 eV, against a bar of 0.35 and 1.42 for predicting no change", "least_change_taken_as_resolved": "0.95 eV"}}}, "known_limit": "Our DFT code often warns that a k-mesh, which is shifted off Γ, lacks the crystal's symmetry. For 107 bulk crystals with that warning, the HSE06 gaps were within 0.1 eV of VASP's. Its effect on the slabs is untested.", "warnings": ["InGa₃N₄ is a small ordered cell, which stands for a crystal whose mixed atoms are usually disordered. Its gap and band edges may differ from a random one's by a few tenths of an eV.", "Nothing tests how far the two crystals would react in time, or whether this interface could be grown. Other faces, endings or oxygen contents can give very different values."], "substrate": {"formula": "SiS2", "space_group": "Ibam", "lattice_lengths_A": [5.58, 9.494, 5.525], "face": "(010)", "cells_in_the_ending": 1, "outer_planes_before_relaxing": "S₂, Si₂ at 1.1 Å, S₂ at 2.3 Å", "on_the_relaxed_bare_face": "each element's outermost atom lies at a depth of 0.0 Å for S and 1.2 Å for Si", "hse06_gap_eV": 3.88, "r2scan_rvv10_gap_without_spin_orbit_coupling_eV": 3.13, "spin_orbit_coupling_included": false, "bare_ionisation_energy_eV": 6.89, "bare_electron_affinity_eV": 3.01}, "film": {"formula": "InGa3N4", "space_group": "Cm", "lattice_lengths_A": [12.058, 3.263, 5.677], "face": "(010)", "cells_in_the_ending": 1, "outer_planes_before_relaxing": "InGa₃N₄, InGa₃N₄ at 1.6 Å", "on_the_relaxed_bare_face": "each element's outermost atom lies at a depth of 0.0 Å for N, 0.1 Å for In and 0.4 Å for Ga", "note": "The lattice lengths are the unstrained crystal's, and the bare levels the strained film's.", "hse06_gap_eV": 2.19, "r2scan_rvv10_gap_without_spin_orbit_coupling_eV": 1.36, "spin_orbit_coupling_included": true, "bare_ionisation_energy_eV": 6.22, "bare_electron_affinity_eV": 4.03}, "fit": "1 cell of InGa₃N₄(010) on 2 of SiS₂(010), with [001] along [100], in 61.6 Å² and 160 atoms; the film is strained by +3.6% and −1.7% in the plane and −0.2% along its normal", "values": {"valence_offset_eV": 1.57, "conduction_offset_eV": -0.12, "work_of_separation_J_per_m2": 0.45, "shortest_distance_across_A": 2.74, "interface_dipole_eV": 0.9, "alignment": "between types I and II, as the two conduction edges are nearly level"}, "standard_errors": {}, "definitions": {"valence_offset_eV": "The film's valence edge less the substrate's.", "conduction_offset_eV": "The film's conduction edge less the substrate's.", "work_of_separation_J_per_m2": "The energy to part the interface into two relaxed slabs, with the film still strained.", "shortest_distance_across_A": "The shortest distance between an atom of the substrate and one of the film.", "interface_dipole_eV": "How far joining raises the film's levels against the substrate's, from where a common vacuum level puts them."}, "search": ["the learned potential PET-MAD, with D3's dispersion, relaxed 32 placings, and has a work of separation of 0.47 J/m² for this one", "SiS₂ ends, before relaxing and in one cell of its face, in S₂, Si₂ at 1.1 Å, S₂ at 2.3 Å", "InGa₃N₄ ends, before relaxing and in one cell of its face, in InGa₃N₄, InGa₃N₄ at 1.6 Å", "InGa₃N₄'s indices are on its ordered cell's axes, and its (010) is the (11-20) face of its parent wurtzite"], "other_endings": [], "bonding": "shortest distance across 2.74 Å (In–S, the film's atom first); contacts within 1.17 times their covalent radii and 0.7 Å of both atoms' shortest: In–S 1.6 per nm² at 2.74 Å", "structure": {"cell_A": [[0.0, 5.58, 0.0], [-11.049, 0.0, 0.0], [0.0, 0.0, 53.76]], "symbols": "S S Si Si S S S S Si Si S S S S Si Si S S S S Si Si S S S S Si Si S S S S Si Si S S S S Si Si S S S S Si Si S S In Ga Ga Ga N N N N In Ga Ga Ga N N N N In Ga Ga Ga N N N N In Ga Ga Ga N N N N In Ga Ga Ga N N N N In Ga Ga Ga N N N N In Ga Ga Ga N N N N In Ga Ga Ga N N N N In Ga Ga Ga N N N N In Ga Ga Ga N N N N In Ga Ga Ga N N N N In Ga Ga Ga N N N N In Ga Ga Ga N N N N In Ga Ga Ga N N N N", "substrate_atoms": 48, "positions_from_the_learned_potential_A": [[-5.53, 3.94, 6.81], [-2.76, 1.65, 6.8], [-1.38, 2.79, 7.96], [-4.15, 2.79, 7.96], [-5.53, 1.63, 9.09], [-2.77, 3.95, 9.1], [-2.76, 1.17, 11.67], [-5.52, 4.41, 11.67], [-4.14, 5.58, 12.79], [-1.38, 5.58, 12.79], [-2.76, 4.41, 13.92], [-5.52, 1.17, 13.92], [-5.52, 3.96, 16.41], [-2.76, 1.62, 16.41], [-1.38, 2.79, 17.54], [-4.14, 2.79, 17.54], [-5.52, 1.62, 18.67], [-2.76, 3.96, 18.67], [-2.75, 1.11, 21.14], [-5.59, 4.41, 21.13], [-4.13, 5.49, 22.22], [-1.34, 5.54, 22.24], [-2.73, 4.19, 23.17], [-0.03, 1.11, 23.45], [-0.0, 3.94, 6.81], [-8.29, 1.65, 6.8], [-6.91, 2.79, 7.96], [-9.67, 2.79, 7.96], [-0.0, 1.63, 9.09], [-8.29, 3.95, 9.1], [-8.29, 1.17, 11.67], [-11.05, 4.41, 11.67], [-9.67, 5.58, 12.79], [-6.91, 5.58, 12.79], [-8.29, 4.41, 13.92], [-11.05, 1.17, 13.92], [-11.05, 3.96, 16.41], [-8.29, 1.62, 16.41], [-6.91, 2.79, 17.54], [-9.67, 2.79, 17.54], [-11.05, 1.62, 18.67], [-8.29, 3.96, 18.67], [-8.26, 1.22, 21.27], [-10.97, 4.43, 21.12], [-9.63, 5.57, 22.34], [-6.89, 0.01, 22.36], [-8.27, 4.37, 23.44], [-5.42, 1.08, 23.46], [-9.2, 0.69, 46.81], [-0.94, 4.75, 46.52], [-3.65, 0.56, 46.56], [-6.45, 4.71, 46.49], [-0.18, 0.85, 46.77], [-2.73, 4.58, 46.96], [-5.5, 0.72, 46.63], [-8.25, 4.44, 46.81], [-3.57, 3.56, 45.3], [-6.28, 1.73, 45.17], [-9.03, 3.59, 45.25], [-0.81, 1.76, 45.2], [-5.72, 3.58, 45.12], [-8.25, 1.83, 45.28], [-0.06, 3.61, 45.19], [-2.8, 1.61, 45.18], [-9.1, 0.83, 43.59], [-0.77, 4.53, 43.52], [-3.53, 0.77, 43.54], [-6.37, 4.52, 43.51], [-0.22, 0.83, 43.55], [-2.74, 4.58, 43.6], [-5.6, 0.78, 43.53], [-8.36, 4.41, 43.57], [-3.59, 3.61, 41.93], [-6.28, 1.72, 41.93], [-9.06, 3.58, 41.93], [-0.85, 1.72, 41.93], [-5.75, 3.6, 41.93], [-8.24, 1.83, 41.93], [-0.06, 3.57, 41.93], [-2.84, 1.63, 41.93], [-9.12, 0.82, 40.31], [-0.76, 4.51, 40.31], [-3.53, 0.79, 40.31], [-6.38, 4.51, 40.31], [-0.22, 0.82, 40.31], [-2.72, 4.62, 40.31], [-5.59, 0.78, 40.31], [-8.37, 4.42, 40.31], [-3.59, 3.61, 38.68], [-6.28, 1.72, 38.68], [-9.06, 3.58, 38.68], [-0.85, 1.72, 38.68], [-5.75, 3.6, 38.68], [-8.24, 1.83, 38.68], [-0.06, 3.57, 38.68], [-2.84, 1.63, 38.68], [-9.12, 0.82, 37.05], [-0.76, 4.51, 37.05], [-3.53, 0.79, 37.05], [-6.38, 4.51, 37.05], [-0.22, 0.82, 37.05], [-2.72, 4.62, 37.05], [-5.59, 0.78, 37.05], [-8.37, 4.42, 37.05], [-3.59, 3.61, 35.42], [-6.28, 1.72, 35.42], [-9.06, 3.58, 35.42], [-0.85, 1.72, 35.42], [-5.75, 3.6, 35.42], [-8.24, 1.83, 35.42], [-0.06, 3.57, 35.42], [-2.84, 1.63, 35.42], [-9.12, 0.82, 33.79], [-0.76, 4.51, 33.79], [-3.53, 0.79, 33.79], [-6.38, 4.51, 33.79], [-0.22, 0.82, 33.79], [-2.72, 4.62, 33.79], [-5.59, 0.78, 33.79], [-8.37, 4.42, 33.79], [-3.59, 3.61, 32.17], [-6.28, 1.72, 32.17], [-9.06, 3.58, 32.17], [-0.85, 1.72, 32.17], [-5.75, 3.6, 32.17], [-8.24, 1.83, 32.17], [-0.06, 3.57, 32.17], [-2.84, 1.63, 32.17], [-9.12, 0.82, 30.54], [-0.76, 4.51, 30.54], [-3.53, 0.79, 30.54], [-6.38, 4.51, 30.54], [-0.22, 0.82, 30.54], [-2.72, 4.62, 30.54], [-5.59, 0.78, 30.54], [-8.37, 4.42, 30.54], [-3.58, 3.62, 28.88], [-6.3, 1.74, 28.95], [-9.06, 3.56, 28.93], [-0.85, 1.73, 28.95], [-5.74, 3.62, 28.93], [-8.27, 1.8, 28.87], [-0.07, 3.58, 28.95], [-2.84, 1.63, 28.92], [-9.11, 0.77, 27.16], [-0.76, 4.53, 27.29], [-3.51, 0.81, 27.23], [-6.34, 4.56, 27.28], [-0.2, 0.8, 27.35], [-2.73, 4.62, 27.2], [-5.59, 0.82, 27.3], [-8.33, 4.4, 27.3], [-3.67, 3.53, 25.65], [-6.46, 1.94, 25.95], [-9.17, 3.37, 25.9], [-0.94, 1.92, 25.97], [-5.73, 3.64, 25.71], [-8.27, 1.78, 25.51], [-11.04, 3.53, 25.83], [-2.76, 1.66, 25.67]], "relaxed_positions_A": [[-5.53, 3.94, 6.81], [-2.76, 1.65, 6.8], [-1.38, 2.79, 7.96], [-4.15, 2.79, 7.96], [-5.53, 1.63, 9.09], [-2.77, 3.95, 9.1], [-2.76, 1.17, 11.67], [-5.52, 4.41, 11.67], [-4.14, 5.58, 12.79], [-1.38, 5.58, 12.79], [-2.76, 4.41, 13.92], [-5.52, 1.17, 13.92], [-5.52, 3.96, 16.41], [-2.76, 1.62, 16.41], [-1.38, 2.79, 17.54], [-4.14, 2.79, 17.54], [-5.52, 1.62, 18.67], [-2.76, 3.96, 18.67], [-2.74, 1.11, 21.13], [-5.59, 4.42, 21.13], [-4.13, 5.5, 22.22], [-1.34, 5.55, 22.24], [-2.73, 4.19, 23.16], [-0.03, 1.13, 23.44], [-0.0, 3.94, 6.81], [-8.29, 1.65, 6.8], [-6.91, 2.79, 7.96], [-9.67, 2.79, 7.96], [-0.0, 1.63, 9.09], [-8.29, 3.95, 9.1], [-8.29, 1.17, 11.67], [-11.05, 4.41, 11.67], [-9.67, 5.58, 12.79], [-6.91, 5.58, 12.79], [-8.29, 4.41, 13.92], [-11.05, 1.17, 13.92], [-11.05, 3.96, 16.41], [-8.29, 1.62, 16.41], [-6.91, 2.79, 17.54], [-9.67, 2.79, 17.54], [-11.05, 1.62, 18.67], [-8.29, 3.96, 18.67], [-8.26, 1.22, 21.27], [-10.96, 4.44, 21.12], [-9.62, 5.58, 22.35], [-6.89, 0.01, 22.36], [-8.26, 4.36, 23.43], [-5.42, 1.1, 23.44], [-9.2, 0.69, 46.81], [-0.94, 4.74, 46.53], [-3.65, 0.56, 46.56], [-6.45, 4.7, 46.49], [-0.19, 0.85, 46.77], [-2.73, 4.57, 46.96], [-5.5, 0.72, 46.63], [-8.25, 4.43, 46.81], [-3.58, 3.55, 45.31], [-6.28, 1.73, 45.18], [-9.03, 3.59, 45.25], [-0.82, 1.76, 45.2], [-5.72, 3.57, 45.13], [-8.25, 1.82, 45.28], [-0.06, 3.6, 45.19], [-2.8, 1.6, 45.18], [-9.11, 0.83, 43.59], [-0.77, 4.53, 43.52], [-3.53, 0.76, 43.54], [-6.37, 4.52, 43.52], [-0.22, 0.83, 43.55], [-2.74, 4.58, 43.61], [-5.6, 0.78, 43.53], [-8.37, 4.41, 43.57], [-3.59, 3.61, 41.94], [-6.28, 1.71, 41.94], [-9.06, 3.57, 41.94], [-0.86, 1.72, 41.94], [-5.75, 3.6, 41.94], [-8.25, 1.82, 41.94], [-0.07, 3.57, 41.94], [-2.84, 1.63, 41.94], [-9.12, 0.82, 40.31], [-0.76, 4.5, 40.31], [-3.53, 0.78, 40.31], [-6.38, 4.51, 40.31], [-0.22, 0.81, 40.31], [-2.72, 4.61, 40.31], [-5.59, 0.78, 40.31], [-8.37, 4.42, 40.31], [-3.59, 3.61, 38.68], [-6.28, 1.71, 38.68], [-9.06, 3.57, 38.68], [-0.86, 1.72, 38.68], [-5.75, 3.6, 38.68], [-8.25, 1.82, 38.68], [-0.07, 3.57, 38.68], [-2.84, 1.63, 38.68], [-9.12, 0.82, 37.05], [-0.76, 4.5, 37.05], [-3.53, 0.78, 37.05], [-6.38, 4.51, 37.05], [-0.22, 0.81, 37.05], [-2.72, 4.61, 37.05], [-5.59, 0.78, 37.05], [-8.37, 4.42, 37.05], [-3.59, 3.61, 35.42], [-6.28, 1.71, 35.42], [-9.06, 3.57, 35.42], [-0.86, 1.72, 35.42], [-5.75, 3.6, 35.42], [-8.25, 1.82, 35.42], [-0.07, 3.57, 35.42], [-2.84, 1.63, 35.42], [-9.12, 0.82, 33.8], [-0.76, 4.5, 33.8], [-3.53, 0.78, 33.8], [-6.38, 4.51, 33.8], [-0.22, 0.81, 33.8], [-2.72, 4.61, 33.8], [-5.59, 0.78, 33.8], [-8.37, 4.42, 33.8], [-3.59, 3.61, 32.17], [-6.28, 1.71, 32.17], [-9.06, 3.57, 32.17], [-0.86, 1.72, 32.17], [-5.75, 3.6, 32.17], [-8.25, 1.82, 32.17], [-0.07, 3.57, 32.17], [-2.84, 1.63, 32.17], [-9.12, 0.82, 30.54], [-0.76, 4.5, 30.54], [-3.53, 0.78, 30.54], [-6.38, 4.51, 30.54], [-0.22, 0.81, 30.54], [-2.72, 4.61, 30.54], [-5.59, 0.78, 30.54], [-8.37, 4.42, 30.54], [-3.58, 3.62, 28.89], [-6.3, 1.74, 28.95], [-9.06, 3.55, 28.94], [-0.85, 1.73, 28.96], [-5.74, 3.62, 28.93], [-8.26, 1.79, 28.86], [-0.07, 3.57, 28.95], [-2.84, 1.62, 28.91], [-9.11, 0.76, 27.16], [-0.77, 4.53, 27.3], [-3.51, 0.8, 27.23], [-6.34, 4.55, 27.28], [-0.2, 0.79, 27.35], [-2.73, 4.62, 27.2], [-5.59, 0.81, 27.3], [-8.33, 4.39, 27.3], [-3.67, 3.53, 25.65], [-6.46, 1.94, 25.96], [-9.18, 3.36, 25.91], [-0.95, 1.91, 25.98], [-5.73, 3.64, 25.71], [-8.27, 1.78, 25.5], [-11.04, 3.52, 25.83], [-2.76, 1.66, 25.67]], "largest_force_eV_per_A": 0.025}, "run_times": ["structure search with the learned potential PET-MAD and D3 (160 atoms): 441 s on 16 vCPUs (AMD EPYC).", "r²SCAN+rVV10 potentials and edges of a bulk crystal in our DFT code, 2 runs (6 to 8 atoms): 4 to 13 s each on 16 vCPUs (AMD EPYC).", "HSE06 band edges of a bulk crystal in our DFT code, 2 runs (6 to 8 atoms): 7 to 9 s each on 16 vCPUs (AMD EPYC, Intel Xeon).", "r²SCAN+rVV10 relaxation of a slab in our DFT code, 3 runs (48 to 160 atoms): 31 to 559 s each on 16 vCPUs (Intel Xeon).", "r²SCAN+rVV10 single point of a slab in our DFT code, 3 runs (48 to 160 atoms): 16 to 125 s each on 16 vCPUs (Intel Xeon)."]}